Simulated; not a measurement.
{"material": "amorphous Al₄₆Si₄₃Y₆Sr₅ oxide", "family": "silicate, aluminate and oxynitride glasses", "design": {"Al": 46, "Mg": 0, "Sr": 5, "La": 0, "Y": 6, "Sc": 0, "Ta": 0, "Ti": 0, "nitrogen": 0}, "nominal_atomic_percent": {"Al": 17.1, "Si": 15.98, "Y": 2.23, "Sr": 1.86, "O": 62.83}, "method": "One small cell of this glass, which a learned potential quenched from the melt. r²SCAN in the DFT code relaxed the atoms without spin, in a cell whose volume the potential had set, and HSE06 was run on the result. A gap lies between a cell's highest filled and lowest empty levels at Γ, so tail and defect states count. The formation energy is from the elements' crystals and O₂ and N₂ molecules, with no correction. The quench is many orders of magnitude faster than any real melt's, and the glass has no hydrogen or pores, so a deposited film may be denser or lighter. This composition may crystallise or unmix when it is really melted.", "check_against_measurements": "None of these values has been checked against measurements.", "atoms_in_the_cell": {"Al": 14, "O": 51, "Si": 13, "Sr": 1, "Y": 2}, "shows_crystalline_order": false, "formation_energy_ev_per_atom": -3.051, "r2scan_gap_ev": 4.28, "hse06_gap_ev": 5.382, "relaxation": {"converged": true, "steps": 9, "energy_change_ev": -0.124, "largest_force_left_ev_per_angstrom": 0.05}, "structure_from_the_learned_potential": {"cubic_cell_side_angstrom": 10.294, "positions_angstrom": {"Al": [[8.686, 1.104, 7.762], [1.269, 4.216, 1.676], [5.958, 5.731, 6.901], [0.048, 5.641, 7.964], [3.591, 8.34, 8.857], [6.761, 4.875, 9.993], [9.669, 10.154, 5.358], [6.218, 2.76, 6.362], [0.817, 2.643, 6.715], [4.517, 4.53, 2.19], [3.666, 0.066, 4.679], [8.407, 7.32, 5.688], [2.494, 9.572, 0.922], [7.379, 4.689, 4.233]], "O": [[5.976, 1.602, 2.253], [9.612, 6.757, 6.836], [6.043, 4.966, 8.42], [1.38, 3.337, 5.209], [1.363, 0.332, 1.575], [6.981, 9.504, 1.889], [4.6, 2.88, 7.005], [4.185, 0.304, 6.418], [9.964, 6.744, 9.402], [6.873, 0.483, 10.019], [7.074, 1.51, 7.257], [2.285, 9.361, 9.49], [5.752, 4.103, 3.414], [2.742, 7.947, 7.411], [6.128, 1.886, 4.846], [2.027, 6.705, 5.304], [9.072, 0.846, 1.448], [4.367, 1.316, 8.991], [5.046, 9.848, 3.709], [6.784, 7.226, 6.437], [8.244, 3.934, 9.894], [10.119, 0.385, 3.802], [9.173, 7.027, 1.738], [8.251, 9.052, 5.242], [8.668, 9.654, 7.704], [8.798, 8.872, 0.017], [6.784, 4.443, 5.889], [2.347, 5.336, 0.77], [4.224, 5.872, 6.661], [2.873, 3.792, 2.778], [8.443, 6.141, 4.186], [5.172, 9.2, 8.73], [0.311, 5.143, 2.809], [4.301, 6.247, 2.21], [9.864, 1.368, 6.413], [7.989, 3.21, 3.515], [9.465, 1.676, 9.169], [0.799, 2.52, 2.712], [0.623, 9.032, 6.003], [2.454, 7.987, 1.563], [2.577, 9.084, 4.33], [5.375, 4.247, 0.664], [7.373, 6.518, 10.251], [3.888, 6.969, 9.875], [0.199, 7.672, 3.85], [2.215, 1.959, 7.557], [0.521, 3.558, 0.228], [4.533, 10.15, 0.947], [10.139, 3.831, 7.933], [1.796, 5.562, 7.691], [2.97, 1.532, 4.127]], "Si": [[1.417, 8.144, 4.831], [9.624, 3.234, 9.514], [0.15, 0.986, 2.373], [5.624, 10.291, 2.308], [2.041, 2.783, 3.845], [5.286, 0.201, 9.73], [6.491, 2.563, 3.445], [9.765, 6.442, 3.097], [8.013, 10.12, 0.766], [8.779, 7.203, 0.199], [2.746, 6.471, 6.718], [3.242, 6.682, 1.078], [3.775, 1.551, 7.429]], "Sr": [[3.725, 4.389, 9.015]], "Y": [[6.557, 9.532, 6.68], [0.293, 8.706, 8.229]]}}, "structure_relaxed_by_dft": {"cubic_cell_side_angstrom": 10.294, "positions_angstrom": {"Al": [[8.657, 1.092, 7.789], [1.281, 4.234, 1.692], [5.962, 5.715, 6.882], [0.068, 5.656, 7.945], [3.603, 8.321, 8.861], [6.742, 4.897, 9.994], [9.671, 10.183, 5.333], [6.202, 2.735, 6.341], [0.808, 2.613, 6.721], [4.531, 4.569, 2.205], [3.645, 0.061, 4.663], [8.422, 7.343, 5.664], [2.382, 9.509, 0.902], [7.401, 4.668, 4.234]], "O": [[5.996, 1.606, 2.244], [9.623, 6.787, 6.826], [6.021, 4.992, 8.422], [1.363, 3.31, 5.22], [1.323, 0.347, 1.527], [6.996, 9.514, 1.927], [4.586, 2.868, 6.982], [4.209, 0.28, 6.395], [9.955, 6.765, 9.389], [6.891, 0.47, 10.02], [7.058, 1.478, 7.24], [2.257, 9.315, 9.468], [5.791, 4.102, 3.398], [2.87, 7.964, 7.348], [6.129, 1.862, 4.827], [2.0, 6.711, 5.309], [9.042, 0.892, 1.46], [4.394, 1.284, 8.961], [4.999, 9.837, 3.666], [6.791, 7.214, 6.401], [8.235, 3.958, 9.844], [10.129, 0.394, 3.781], [9.213, 6.985, 1.741], [8.248, 9.088, 5.266], [8.617, 9.641, 7.775], [8.824, 8.875, 0.08], [6.795, 4.418, 5.89], [2.369, 5.317, 0.778], [4.23, 5.82, 6.606], [2.88, 3.812, 2.809], [8.442, 6.132, 4.188], [5.197, 9.173, 8.73], [0.364, 5.165, 2.867], [4.291, 6.277, 2.249], [9.828, 1.354, 6.431], [8.012, 3.182, 3.537], [9.492, 1.692, 9.151], [0.808, 2.536, 2.704], [0.612, 9.064, 6.023], [2.388, 7.956, 1.583], [2.527, 9.1, 4.316], [5.361, 4.272, 0.667], [7.375, 6.529, 10.272], [3.885, 6.981, 9.915], [0.141, 7.697, 3.915], [2.213, 1.89, 7.522], [0.499, 3.581, 0.25], [4.567, 10.139, 0.928], [10.175, 3.845, 7.934], [1.818, 5.631, 7.715], [2.977, 1.542, 4.127]], "Si": [[1.401, 8.151, 4.86], [9.625, 3.255, 9.514], [0.141, 1.023, 2.36], [5.619, 0.005, 2.296], [2.051, 2.795, 3.852], [5.307, 0.175, 9.72], [6.512, 2.556, 3.44], [9.788, 6.443, 3.121], [8.014, 10.12, 0.795], [8.782, 7.2, 0.211], [2.781, 6.481, 6.696], [3.233, 6.674, 1.104], [3.785, 1.529, 7.402]], "Sr": [[3.718, 4.409, 9.03]], "Y": [[6.558, 9.518, 6.685], [0.254, 8.702, 8.211]]}}, "run_times": ["a learned potential's quench at 7 K/ps in LAMMPS, 4 melts to a run, 4 runs (398 to 403 atoms): 3,331 to 3,599 s each on 4 vCPUs (AMD EPYC).", "a learned potential's quench of 6 small cells in LAMMPS (81 atoms): 350 s on 4 vCPUs (AMD EPYC).", "r²SCAN relaxation, 6 runs (78 to 83 atoms): 27 to 98 s each on 16 vCPUs (Intel Xeon).", "r²SCAN single point, 6 runs (78 to 83 atoms): 8 to 26 s each on 16 vCPUs (Intel Xeon).", "HSE06 single point, 6 runs (78 to 83 atoms): 15 to 53 s each on 16 vCPUs (AMD EPYC, Intel Xeon)."]}